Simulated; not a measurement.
{"material": "Pnma LaGaO₃(110) on R-3c Cr₂O₃(01-12)", "family": "junctions of semiconductors and insulators", "design": {"substrate": "Cr2O3", "film": "LaGaO3", "fit": 1}, "method": "One abrupt interface between two stoichiometric slabs in vacuum, at 0 K, with the film strained to the substrate. Indices are on the axes of each space group's standard setting. Each crystal was relaxed beforehand in r²SCAN+rVV10 in VASP. The learned potential PET-MAD ranked its faces and endings, and with D3 chose the arrangement, and but for magnetic metals and some other magnets set the film's thinning and inner displacements and each slab's far face, which DFT holds as they are. r²SCAN+rVV10 in our DFT code (PAW, 480 eV, dipole correction) relaxed up to 6 Å on each side of the interface, and the same atoms of each slab alone, for up to three pairs of endings. The values are those of the pair with the highest work of separation less the cost of its two cuts, which is the potential's less what the bare slabs gain in DFT. Band edges are those of the unstrained bulk crystals in HSE06, plus any spin–orbit shift from r²SCAN in VASP, lined up by the atoms' potentials in each slab's middle, and followed to the interface along any field there.", "check_against_measurements": {"summary": "The valence offsets were compared with published measurements on 103 pairs, whatever face was measured, and the conduction offsets on 40, many of them derived from measured gaps. They were 0.91 and 0.93 eV off (root mean square). Half of the valence offsets were within 0.38 eV, but 19 missed by over 1 eV, and the worst by 3.9 eV. Sorted afterwards, those with a face that is said to be made neutral by a partly filled plane, or with a warning of a field, did no better than predicting no change, and those with a gap of over 6 eV were about 1.2 eV off. The work and the dipole are unchecked. About a fifth of the library was added after this comparison: most of its magnets, ordered alloys and semimetals, every crystal of over 24 atoms, and those with Pr, Nd or a noble gas.", "properties": {"valence offset": {"bar": "missed, with a mean error in a change of 0.92 eV, against a bar of 0.35 and 1.76 for predicting no change", "least_change_taken_as_resolved": "0.95 eV"}, "conduction offset": {"bar": "missed, with a mean error in a change of 0.70 eV, against a bar of 0.35 and 1.42 for predicting no change", "least_change_taken_as_resolved": "0.95 eV"}}}, "known_limit": "Our DFT code often warns that a k-mesh, which is shifted off Γ, lacks the crystal's symmetry. For 107 bulk crystals with that warning, the HSE06 gaps were within 0.1 eV of VASP's. Its effect on the slabs is untested.", "warnings": ["HSE06 can miss a magnet's gap by over 1 eV. It makes those of iron(III)'s and chromium(III)'s oxides too wide, and those of manganese(II)'s compounds too narrow.", "Nothing tests how far the two crystals would react in time, or whether this interface could be grown. Other faces, endings or oxygen contents can give very different values."], "caution": "Some of these results are doubtful; see the notes after them.", "substrate": {"formula": "Cr2O3", "space_group": "R-3c", "lattice_lengths_A": [4.943, 4.943, 13.626], "face": "(01-12)", "cells_in_the_ending": 1, "outer_planes_before_relaxing": "O₂, Cr₂ at 0.4 Å, O₂ at 1.1 Å, Cr₂ at 1.8 Å", "on_the_relaxed_bare_face": "each element's outermost atom lies at a depth of 0.0 Å for O and 0.5 Å for Cr", "space_group_note": "The group is that without the spins. The cell was relaxed in a magnetic order of lower symmetry.", "hse06_gap_eV": 4.54, "r2scan_rvv10_gap_without_spin_orbit_coupling_eV": 2.59, "spin_orbit_coupling_included": false, "bare_ionisation_energy_eV": 6.88, "bare_electron_affinity_eV": 2.33}, "film": {"formula": "LaGaO3", "space_group": "Pnma", "lattice_lengths_A": [5.491, 7.771, 5.51], "face": "(110)", "cells_in_the_ending": 1, "outer_planes_before_relaxing": "LaO₂, O at 0.3 Å, Ga₂ at 1.2 Å, LaO₃ at 2.2 Å (the cut goes through a plane of La₂O₅, and leaves it partly filled, with LaO₂)", "on_the_relaxed_bare_face": "each element's outermost atom lies at a depth of 0.0 Å for O, 0.0 Å for La and 1.1 Å for Ga", "note": "The lattice lengths are the unstrained crystal's, and the bare levels the strained film's.", "hse06_gap_eV": 5.5, "r2scan_rvv10_gap_without_spin_orbit_coupling_eV": 4.46, "spin_orbit_coupling_included": true, "bare_ionisation_energy_eV": 6.99, "bare_electron_affinity_eV": 1.49}, "fit": "1 cell of LaGaO₃(110) on 2 of Cr₂O₃(01-12), with [001] along [01-1-1], in 53.0 Å² and 190 atoms; the film is strained by +3.9% and −2.6% in the plane and +0.1% along its normal", "values": {"valence_offset_eV": -1.42, "conduction_offset_eV": -0.46, "work_of_separation_J_per_m2": 1.92, "shortest_distance_across_A": 1.95, "interface_dipole_eV": -1.31, "alignment": "staggered (type II), with the lower conduction edge in LaGaO₃ and the higher valence edge in Cr₂O₃"}, "standard_errors": {}, "definitions": {"valence_offset_eV": "The film's valence edge less the substrate's.", "conduction_offset_eV": "The film's conduction edge less the substrate's.", "work_of_separation_J_per_m2": "The energy to part the interface into two relaxed slabs, with the film still strained.", "shortest_distance_across_A": "The shortest distance between an atom of the substrate and one of the film.", "interface_dipole_eV": "How far joining raises the film's levels against the substrate's, from where a common vacuum level puts them."}, "search": ["the learned potential PET-MAD, with D3's dispersion, relaxed 48 placings of 3 pairs of endings, and has a work of separation of 1.88 J/m² for this one", "Cr₂O₃ ends, before relaxing and in one cell of its face, in O₂, Cr₂ at 0.4 Å, O₂ at 1.1 Å, Cr₂ at 1.8 Å", "LaGaO₃ ends, before relaxing and in one cell of its face, in LaO₂, O at 0.3 Å, Ga₂ at 1.2 Å, LaO₃ at 2.2 Å (the cut goes through a plane of La₂O₅, and leaves it partly filled, with LaO₂)", "the potential has no spin, and was given Ga in place of Cr"], "other_endings": ["in the same DFT with LaGaO₃ ending in LaO, O₂ at 0.3 Å, Ga₂ at 1.4 Å, LaO₃ at 2.4 Å (the cut goes through a plane of LaO₃, and leaves it partly filled, with LaO), which ranks 0.20 J/m² behind: valence offset −1.00 eV, conduction offset −0.04 eV, dipole −0.81 eV and work of separation 1.82 J/m², with a bare ionisation energy of 7.07 eV for LaGaO₃ and O–Cr nearest across (its joined cell's furthest atom, of O, moved 0.78 Å)", "in the same DFT with LaGaO₃ ending in LaO₂, O at 0.4 Å, Ga₂ at 1.2 Å, LaO₃ at 2.2 Å (the cut goes through a plane of La₂O₅, and leaves it partly filled, with LaO₂), which ranks 0.24 J/m² behind: valence offset −0.73 eV, conduction offset +0.23 eV, dipole −0.61 eV and work of separation 1.73 J/m², with a bare ionisation energy of 7.00 eV for LaGaO₃ and O–Cr nearest across (its joined cell's furthest atom, of O, moved 2.30 Å; less sure, for a rearranged joined cell and a rearranged bare slab)"], "bonding": "shortest distance across 1.95 Å (O–Cr, the film's atom first); contacts within 1.17 times their covalent radii and 0.7 Å of both atoms' shortest: O–Cr 5.7 per nm² at 1.95–2.00 Å, La–O 7.5 per nm² at 2.32–3.09 Å", "magnetism": ["bulk Cr₂O₃ is antiferromagnetic, with 2.8 µB on Cr, which came lowest from 10 collinear starts in VASP's r²SCAN before it was relaxed, by 23 meV for each magnetic atom; longer and non-collinear orders weren't tried, and the real crystal's may differ", "in our DFT code's spheres, which differ from VASP's, its magnetic atoms nearest the interface have 2.3 to 2.4 µB on Cr, against 2.3 µB on Cr at the bare face; inside the slab they have 2.3 to 2.4 µB on Cr", "Cr₂O₃'s cells are counted as magnetic ones, and its slab's moments needn't cancel", "with spins started as in the bulk, the joined cell has 0.0 µB, and its parts 0.0"], "moments_of_the_structures_atoms_bohr_magnetons": [-0.02, -0.02, -2.3, -2.3, -0.02, -0.02, 2.3, 2.3, 0.01, 0.01, -0.0, -0.0, -2.29, -2.29, 0.0, 0.0, 2.35, 2.35, 0.0, 0.0, -0.0, 0.0, -2.34, -2.34, 0.0, 0.0, 2.34, 2.34, 0.0, -0.0, -0.0, 0.0, -2.34, -2.34, -0.0, -0.0, 2.33, 2.31, -0.01, 0.01, 0.01, 0.0, -2.33, -2.29, 0.0, 0.01, 2.28, 2.3, 0.01, 0.01, -0.02, -0.02, -2.3, -2.3, -0.02, -0.02, 2.3, 2.3, 0.01, 0.01, -0.0, -0.0, -2.29, -2.29, 0.0, 0.0, 2.35, 2.35, 0.0, 0.0, -0.0, -0.0, -2.34, -2.34, 0.0, 0.0, 2.34, 2.34, 0.0, -0.0, 0.0, -0.0, -2.34, -2.34, 0.0, 0.0, 2.32, 2.34, 0.0, 0.0, -0.01, -0.0, -2.33, -2.31, 0.01, 0.02, 2.35, 2.29, 0.02, 0.01, -0.0, -0.0, 0.0, -0.0, 0.0, 0.0, 0.0, 0.0, -0.0, -0.0, -0.0, -0.0, -0.0, -0.0, 0.0, 0.0, -0.0, 0.0, -0.0, -0.0, 0.0, -0.0, 0.0, -0.0, -0.0, 0.0, -0.0, 0.0, 0.0, 0.0, -0.0, -0.0, 0.0, -0.0, 0.0, -0.0, -0.0, 0.0, 0.0, 0.0, 0.0, 0.0, 0.0, 0.0, 0.0, -0.0, 0.0, 0.0, 0.0, 0.0, 0.0, 0.0, 0.0, 0.0, 0.0, 0.0, 0.0, 0.0, 0.0, 0.0, 0.0, 0.0, 0.0, 0.0, 0.0, 0.0, 0.0, 0.0, 0.0, 0.0, 0.0, 0.0, 0.0, 0.0, 0.0, 0.0, 0.0, 0.0, 0.0, 0.0, 0.0, -0.0, 0.0, -0.0, 0.0, 0.0, 0.01, 0.01, 0.01, 0.01], "structure": {"cell_A": [[0.0, 5.364, 0.0], [-9.886, 0.0, 0.0], [0.0, 0.0, 51.2]], "symbols": "O O Cr Cr O O Cr Cr O O O O Cr Cr O O Cr Cr O O O O Cr Cr O O Cr Cr O O O O Cr Cr O O Cr Cr O O O O Cr Cr O O Cr Cr O O O O Cr Cr O O Cr Cr O O O O Cr Cr O O Cr Cr O O O O Cr Cr O O Cr Cr O O O O Cr Cr O O Cr Cr O O O O Cr Cr O O Cr Cr O O O O La O Ga Ga O La O O O O La O Ga Ga O La O O O O La O Ga Ga O La O O O O La O Ga Ga O La O O O O La O Ga Ga O La O O O O La O Ga Ga O La O O O O La O Ga Ga O La O O O O La O Ga Ga O La O O O O La O Ga Ga O La O O", "substrate_atoms": 100, "positions_from_the_learned_potential_A": [[-3.21, 1.16, 6.54], [-4.2, 3.84, 6.54], [-9.73, 0.25, 6.96], [-2.62, 2.94, 6.96], [-0.96, 1.76, 7.52], [-1.51, 4.44, 7.52], [-2.44, 0.57, 8.33], [-0.03, 3.26, 8.33], [-4.17, 5.18, 8.77], [-3.24, 2.5, 8.77], [-0.76, 3.41, 10.11], [-1.71, 0.73, 10.11], [-2.47, 2.64, 10.5], [-9.88, 5.32, 10.5], [-3.42, 4.1, 11.26], [-3.99, 1.42, 11.26], [-0.0, 2.98, 11.97], [-2.47, 0.3, 11.97], [-1.71, 2.12, 12.38], [-0.76, 4.8, 12.38], [-3.23, 0.31, 13.77], [-4.18, 2.99, 13.77], [-0.0, 4.81, 14.18], [-2.47, 2.13, 14.18], [-0.95, 1.01, 14.89], [-1.52, 3.69, 14.89], [-2.47, 5.26, 15.59], [-0.0, 2.57, 15.59], [-4.18, 4.39, 16.0], [-3.23, 1.71, 16.0], [-0.76, 2.59, 17.4], [-1.71, 5.27, 17.4], [-2.47, 1.73, 17.81], [-0.0, 4.41, 17.81], [-3.44, 3.24, 18.51], [-3.97, 0.56, 18.53], [-9.84, 2.05, 19.3], [-2.49, 4.72, 19.25], [-1.67, 1.3, 19.65], [-0.78, 3.94, 19.63], [-3.17, 4.85, 21.0], [-4.2, 2.22, 20.98], [-0.06, 4.12, 21.35], [-2.43, 1.57, 21.35], [-0.87, 0.23, 22.21], [-1.39, 2.96, 22.34], [-2.49, 4.63, 22.87], [-9.68, 1.69, 23.02], [-4.09, 3.57, 23.23], [-3.18, 1.03, 23.0], [-8.16, 1.16, 6.54], [-9.14, 3.84, 6.54], [-4.79, 0.25, 6.96], [-7.57, 2.94, 6.96], [-5.9, 1.76, 7.52], [-6.45, 4.44, 7.52], [-7.38, 0.57, 8.33], [-4.98, 3.26, 8.33], [-9.11, 5.18, 8.77], [-8.18, 2.5, 8.77], [-5.7, 3.41, 10.11], [-6.65, 0.73, 10.11], [-7.42, 2.64, 10.5], [-4.94, 5.32, 10.5], [-8.37, 4.1, 11.26], [-8.94, 1.42, 11.26], [-4.94, 2.98, 11.97], [-7.41, 0.3, 11.97], [-6.65, 2.12, 12.38], [-5.7, 4.8, 12.38], [-8.17, 0.31, 13.77], [-9.13, 2.99, 13.77], [-4.94, 4.81, 14.18], [-7.41, 2.13, 14.18], [-5.89, 1.01, 14.89], [-6.46, 3.69, 14.89], [-7.41, 5.26, 15.59], [-4.94, 2.57, 15.59], [-9.13, 4.39, 16.0], [-8.17, 1.71, 16.0], [-5.7, 2.59, 17.4], [-6.65, 5.27, 17.4], [-7.41, 1.73, 17.81], [-4.94, 4.41, 17.81], [-8.38, 3.23, 18.56], [-8.92, 0.54, 18.57], [-4.96, 2.05, 19.26], [-7.41, 4.72, 19.31], [-6.67, 1.26, 19.68], [-5.71, 3.96, 19.65], [-8.2, 4.81, 21.07], [-9.11, 2.24, 21.13], [-4.88, 4.08, 21.43], [-7.38, 1.4, 21.47], [-5.88, 0.17, 22.18], [-6.42, 2.9, 22.28], [-7.51, 4.4, 22.9], [-4.96, 1.7, 22.89], [-8.83, 3.42, 23.82], [-8.03, 0.83, 23.26], [-4.45, 3.3, 44.44], [-2.48, 0.12, 44.66], [-2.33, 2.38, 44.56], [-0.12, 3.41, 44.51], [-9.02, 2.38, 43.41], [-3.87, 4.9, 43.57], [-7.9, 1.01, 43.02], [-5.72, 2.41, 42.65], [-2.72, 3.9, 42.39], [-0.75, 1.88, 42.46], [-5.55, 4.83, 42.46], [-3.59, 1.25, 42.49], [-0.58, 4.91, 42.48], [-8.21, 3.61, 42.23], [-7.29, 5.15, 41.5], [-2.36, 2.34, 41.33], [-6.4, 1.25, 40.57], [-4.15, 5.14, 40.39], [-1.15, 3.51, 40.24], [-9.0, 0.08, 40.39], [-4.0, 2.74, 40.22], [-1.95, 0.85, 40.21], [-8.83, 2.47, 40.09], [-6.61, 3.94, 40.01], [-5.67, 2.41, 39.16], [-0.73, 5.1, 39.16], [-4.7, 0.92, 38.33], [-2.48, 2.36, 38.17], [-9.44, 3.93, 38.05], [-7.34, 2.08, 38.07], [-2.32, 4.76, 37.98], [-0.25, 1.26, 38.04], [-7.23, 5.04, 37.91], [-4.98, 3.6, 37.75], [-4.03, 5.1, 36.91], [-8.97, 2.41, 36.92], [-3.08, 1.23, 36.08], [-0.83, 5.15, 35.92], [-7.8, 3.57, 35.8], [-5.73, 0.07, 35.85], [-0.72, 2.75, 35.76], [-8.51, 0.9, 35.78], [-5.58, 2.47, 35.67], [-3.36, 3.91, 35.5], [-2.38, 2.41, 34.67], [-7.33, 5.1, 34.67], [-1.41, 0.92, 33.84], [-9.08, 2.36, 33.68], [-6.15, 3.93, 33.56], [-4.05, 2.08, 33.58], [-8.92, 4.76, 33.49], [-6.85, 1.26, 33.55], [-3.94, 5.04, 33.42], [-1.68, 3.6, 33.27], [-0.74, 5.1, 32.43], [-5.68, 2.41, 32.43], [-9.68, 1.23, 31.59], [-7.42, 5.15, 31.44], [-4.51, 3.57, 31.31], [-2.44, 0.07, 31.36], [-7.31, 2.75, 31.27], [-5.21, 0.9, 31.3], [-2.28, 2.47, 31.18], [-0.06, 3.91, 31.01], [-9.01, 2.4, 30.12], [-4.03, 5.11, 30.17], [-8.07, 0.84, 29.38], [-5.85, 2.37, 29.28], [-2.85, 3.99, 29.06], [-0.85, 2.05, 29.21], [-5.67, 4.77, 28.94], [-3.65, 1.31, 29.08], [-0.6, 5.03, 28.94], [-8.29, 3.54, 28.66], [-7.43, 5.11, 27.85], [-2.35, 2.44, 28.02], [-6.5, 1.32, 27.17], [-4.26, 5.24, 26.94], [-1.07, 3.52, 26.88], [-9.08, 0.12, 26.82], [-4.03, 2.87, 26.86], [-2.06, 0.85, 26.97], [-8.8, 2.61, 26.2], [-6.64, 4.01, 26.28], [-5.69, 2.51, 25.98], [-0.83, 5.24, 25.84], [-5.03, 1.36, 24.79], [-2.59, 2.34, 24.84], [-2.21, 4.65, 24.76], [-0.43, 1.42, 24.79]], "relaxed_positions_A": [[-3.21, 1.16, 6.54], [-4.2, 3.84, 6.54], [-9.73, 0.25, 6.96], [-2.62, 2.94, 6.96], [-0.96, 1.76, 7.52], [-1.51, 4.44, 7.52], [-2.44, 0.57, 8.33], [-0.03, 3.26, 8.33], [-4.17, 5.18, 8.77], [-3.24, 2.5, 8.77], [-0.76, 3.41, 10.11], [-1.71, 0.73, 10.11], [-2.47, 2.64, 10.5], [-9.88, 5.32, 10.5], [-3.42, 4.1, 11.26], [-3.99, 1.42, 11.26], [0.0, 2.98, 11.97], [-2.47, 0.3, 11.97], [-1.71, 2.12, 12.38], [-0.76, 4.8, 12.38], [-3.23, 0.31, 13.77], [-4.18, 2.99, 13.77], [0.0, 4.81, 14.18], [-2.47, 2.13, 14.18], [-0.95, 1.01, 14.89], [-1.52, 3.69, 14.89], [-2.47, 5.26, 15.59], [0.0, 2.57, 15.59], [-4.18, 4.39, 16.0], [-3.23, 1.71, 16.0], [-0.76, 2.59, 17.4], [-1.71, 5.27, 17.4], [-2.47, 1.73, 17.81], [0.0, 4.41, 17.81], [-3.42, 3.29, 18.5], [-3.99, 0.61, 18.5], [-9.87, 2.18, 19.22], [-2.46, 4.84, 19.19], [-1.68, 1.31, 19.58], [-0.75, 3.98, 19.67], [-3.23, 4.87, 20.95], [-4.2, 2.19, 20.98], [-0.01, 3.99, 21.53], [-2.46, 1.35, 21.35], [-0.95, 0.23, 22.14], [-1.53, 2.88, 22.28], [-2.53, 4.55, 22.77], [-9.77, 1.74, 22.89], [-4.17, 3.54, 23.23], [-3.27, 0.93, 23.02], [-8.16, 1.16, 6.54], [-9.14, 3.84, 6.54], [-4.79, 0.25, 6.96], [-7.57, 2.94, 6.96], [-5.9, 1.76, 7.52], [-6.45, 4.44, 7.52], [-7.38, 0.57, 8.33], [-4.98, 3.26, 8.33], [-9.11, 5.18, 8.77], [-8.18, 2.5, 8.77], [-5.7, 3.41, 10.11], [-6.65, 0.73, 10.11], [-7.42, 2.64, 10.5], [-4.94, 5.32, 10.5], [-8.37, 4.1, 11.26], [-8.94, 1.42, 11.26], [-4.94, 2.98, 11.97], [-7.41, 0.3, 11.97], [-6.65, 2.12, 12.38], [-5.7, 4.8, 12.38], [-8.17, 0.31, 13.77], [-9.13, 2.99, 13.77], [-4.94, 4.81, 14.18], [-7.41, 2.13, 14.18], [-5.89, 1.01, 14.89], [-6.46, 3.69, 14.89], [-7.41, 5.26, 15.59], [-4.94, 2.57, 15.59], [-9.13, 4.39, 16.0], [-8.17, 1.71, 16.0], [-5.7, 2.59, 17.4], [-6.65, 5.27, 17.4], [-7.41, 1.73, 17.81], [-4.94, 4.41, 17.81], [-8.36, 3.3, 18.51], [-8.93, 0.61, 18.51], [-4.95, 2.17, 19.2], [-7.41, 4.86, 19.22], [-6.66, 1.31, 19.62], [-5.71, 3.99, 19.62], [-8.2, 4.86, 21.04], [-9.12, 2.21, 21.05], [-4.94, 3.99, 21.44], [-7.42, 1.33, 21.46], [-5.91, 0.17, 22.13], [-6.49, 2.9, 22.18], [-7.49, 4.49, 22.79], [-4.97, 1.74, 22.79], [-9.08, 3.56, 23.38], [-8.1, 0.89, 23.25], [-4.48, 3.27, 44.39], [-2.52, 0.09, 44.61], [-2.37, 2.36, 44.51], [-0.15, 3.38, 44.46], [-9.06, 2.35, 43.36], [-3.91, 4.87, 43.52], [-7.93, 0.98, 42.97], [-5.76, 2.39, 42.61], [-2.76, 3.87, 42.34], [-0.79, 1.86, 42.42], [-5.58, 4.8, 42.41], [-3.63, 1.22, 42.44], [-0.62, 4.88, 42.43], [-8.25, 3.58, 42.18], [-7.33, 5.12, 41.45], [-2.4, 2.31, 41.29], [-6.44, 1.22, 40.52], [-4.18, 5.11, 40.34], [-1.19, 3.49, 40.2], [-9.04, 0.05, 40.34], [-4.04, 2.71, 40.17], [-1.99, 0.82, 40.16], [-8.87, 2.44, 40.04], [-6.65, 3.91, 39.96], [-5.71, 2.39, 39.11], [-0.77, 5.07, 39.11], [-4.74, 0.89, 38.28], [-2.52, 2.33, 38.12], [-9.47, 3.9, 38.0], [-7.38, 2.05, 38.02], [-2.36, 4.73, 37.93], [-0.29, 1.23, 37.99], [-7.27, 5.01, 37.86], [-5.01, 3.57, 37.7], [-4.07, 5.07, 36.87], [-9.01, 2.38, 36.87], [-3.12, 1.2, 36.03], [-0.86, 5.12, 35.88], [-7.84, 3.54, 35.75], [-5.77, 0.04, 35.8], [-0.75, 2.72, 35.71], [-8.54, 0.87, 35.73], [-5.61, 2.44, 35.62], [-3.39, 3.88, 35.45], [-2.42, 2.39, 34.62], [-7.36, 5.07, 34.62], [-1.44, 0.89, 33.8], [-9.11, 2.33, 33.63], [-6.18, 3.9, 33.51], [-4.08, 2.05, 33.53], [-8.95, 4.73, 33.44], [-6.88, 1.23, 33.5], [-3.98, 5.01, 33.37], [-1.72, 3.57, 33.22], [-0.77, 5.07, 32.38], [-5.72, 2.38, 32.38], [-9.71, 1.2, 31.54], [-7.46, 5.12, 31.39], [-4.55, 3.54, 31.26], [-2.48, 0.04, 31.32], [-7.35, 2.72, 31.22], [-5.25, 0.87, 31.25], [-2.32, 2.44, 31.13], [-0.1, 3.88, 30.96], [-9.04, 2.37, 30.09], [-4.06, 5.08, 30.12], [-8.11, 0.82, 29.33], [-5.88, 2.35, 29.22], [-2.89, 3.96, 29.01], [-0.89, 2.02, 29.15], [-5.72, 4.72, 28.87], [-3.69, 1.28, 29.02], [-0.65, 5.01, 28.9], [-8.33, 3.5, 28.61], [-7.46, 5.07, 27.81], [-2.4, 2.42, 27.96], [-6.54, 1.27, 27.11], [-4.29, 5.22, 26.86], [-1.1, 3.51, 26.84], [-9.13, 0.09, 26.8], [-4.09, 2.86, 26.79], [-2.1, 0.84, 26.89], [-8.87, 2.51, 26.28], [-6.76, 3.94, 26.19], [-5.74, 2.47, 25.9], [-0.86, 5.22, 25.76], [-5.06, 1.31, 24.74], [-2.61, 2.31, 24.77], [-2.22, 4.6, 24.69], [-0.41, 1.41, 24.75]], "largest_force_eV_per_A": 0.066}, "notes_on_the_results": {"warnings": ["LaGaO₃'s bare levels, and so the dipole, are those of its partly filled plane, and may be far from a real surface's. So may the line-up, where the crystals hardly bond."]}, "run_times": ["structure search with the learned potential PET-MAD and D3 (190 atoms): 568 s on 16 vCPUs (AMD EPYC).", "r²SCAN+rVV10 potentials and edges of a bulk crystal in our DFT code, 2 runs (10 to 20 atoms): 6 to 21 s each on 16 vCPUs (AMD EPYC).", "HSE06 band edges of a bulk crystal in our DFT code (10 atoms): 43 s on 16 vCPUs (Intel Xeon).", "HSE06 band edges of a bulk crystal in our DFT code (20 atoms): 12 s on 60 vCPUs (AMD EPYC).", "r²SCAN+rVV10 relaxation of a slab in our DFT code, 7 runs (90 to 190 atoms): 68 to 3,975 s each on 16 vCPUs (AMD EPYC, Intel Xeon).", "r²SCAN+rVV10 single point of a slab in our DFT code, 7 runs (90 to 190 atoms): 29 to 649 s each on 16 vCPUs (AMD EPYC, Intel Xeon)."]}